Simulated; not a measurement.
{"formula": "CaZr2H7", "space_group": "I4mm", "property": "orbital make-up of the electronic states", "method": {"name": "r²SCAN, with Löwdin's projections of the states", "program": "our DFT code", "known_error": "In our tests on 61 crystals, our DFT code and VASP agreed within 0.05 eV on a centre and 1 point on a share nine times in ten, but another choice of orbitals often changes a share by 10 to 60% of itself, and typically moves a centre by 0.1 eV, or by 0.3 for an early metal's d and 0.7 for a metal's p."}, "notes": ["Our DFT code projects the states on free atoms' orbitals, made orthogonal by Löwdin's method, and our own script averages over energy, so counts and shares are approximate.", "A shell's centre is the mean energy of the middle 80% of its filled states, over all its element's atoms, and its marks are the means around their 10% and 90% points. Its count includes its share of the bonds, so a formally empty shell has one too.", "Energies are from the Fermi level, and states are counted down to −12 eV, or −17 for Zr 4d. A shell may have gaps between its marks, so its centre is a mean and needn't be a level. Weight in a distant band can pull a mark far out, and the centre too.", "Densities of states are of both spins, and are converged to about 5%, except beside narrow peaks and in dips. Those at the Fermi level are averaged over about 0.1 eV, so beside a steep edge they take in its tail.", "The rest of the states lies in shells that aren't named, such as most elements' outer s, or in no orbital, as between the atoms. Most metals' empty p shells aren't projected on, so their neighbours' counts and shares take in part of that weight.", "The empty d shell of Ca is projected on for the shares, and not for the counts.", "The d shell of Ca is wide enough to take in part of the neighbours' states, so its weight at the Fermi level can be too high."], "structure": {"cell": {"a": 3.437, "c": 15.404}, "sites": [["Ca", "2a", 0, 0, 0], ["Zr", "2a", 0, 0, 0.3246], ["Zr", "2a", 0, 0, 0.6659], ["H", "2a", 0, 0, 0.5279], ["H", "4b", 0, 0.5, 0.1023], ["H", "4b", 0, 0.5, 0.2474], ["H", "4b", 0, 0.5, 0.3997]], "relaxed_in": "r²SCAN", "starting_structure": "a guess, made by putting other elements into another crystal's structure, and relaxing or resizing it with learned potentials"}, "values": {"filled_shells": {"Zr 4d": {"electrons_per_atom": 3.1, "centre_eV": -3.65, "lower_mark_eV": -6.7, "upper_mark_eV": -0.7}, "H 1s": {"electrons_per_atom": 1.3, "centre_eV": -5.68, "lower_mark_eV": -7.8, "upper_mark_eV": -3.8}}, "states_at_the_fermi_level_per_eV_per_atom": 0.061, "mean_states_per_eV_per_atom_in_ranges_from_the_fermi_level": {"−1.5 to 0 eV": 0.14, "−0.3 to 0 eV": 0.06, "0 to 0.3 eV": 0.11, "0 to 1.5 eV": 0.26}, "shares_at_the_fermi_level_percent": {"Zr 4d": 88, "Ca 3d": 6, "H 1s": 2, "the rest": 4}, "states_at_the_fermi_level_per_eV_per_atom_of_its_element": {"Ca 3d": 0.039, "Zr 4d": 0.27, "H 1s": 0.002}}, "ground_state": {"method": "r²SCAN", "program": "our DFT code", "energy_above_hull_meV_per_atom": 0, "magnetic_order": "none"}, "notes_on_the_results": {"notes": ["Within 1.5 eV of the Fermi level the density of states, per eV and atom and averaged over about 0.1 eV, is highest (0.48) at +0.40 eV. It stays above half of that from +0.28 to +0.68 eV. Within 1.5 eV of the Fermi level it is lowest (0.059) at −0.15 eV."]}, "run_times": {"this_property": ["Our DFT code, r²SCAN single point with density of states, 2 runs (10 atoms, 11×11×11 k-mesh, 20×20×20 k-mesh for the density of states): 10 to 34 s each on 16 vCPUs.", "Of these, the runs added for the analysis of the shells (methods run: r²SCAN) used 9.1 vCPU-minutes.", "Of these, the runs added for the analysis of the Fermi level (methods run: r²SCAN) used 2.7 vCPU-minutes.", "A calculation may also rest on runs that weren't added for it."]}}